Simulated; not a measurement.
{"formula": "Y3Pd8Au", "space_group": "R3m", "property": "orbital make-up of the electronic states", "method": {"name": "r²SCAN, with Löwdin's projections of the states", "program": "our DFT code", "known_error": "In our tests on 61 crystals, our DFT code and VASP agreed within 0.05 eV on a centre and 1 point on a share nine times in ten, but another choice of orbitals often changes a share by 10 to 60% of itself, and typically moves a centre by 0.1 eV, or by 0.3 for an early metal's d and 0.7 for a metal's p."}, "notes": ["Our DFT code projects the states on free atoms' orbitals, made orthogonal by Löwdin's method, and our own script averages over energy, so counts and shares are approximate.", "A shell's centre is the mean energy of the middle 80% of its filled states, over all its element's atoms, and its marks are the means around their 10% and 90% points. Its count includes its share of the bonds, so a formally empty shell has one too.", "Energies are from the Fermi level, and states are counted down to −12 eV, or −17 for Y 4d. A shell may have gaps between its marks, so its centre is a mean and needn't be a level. Weight in a distant band can pull a mark far out, and the centre too.", "Densities of states are of both spins, and are converged to about 5%, except beside narrow peaks and in dips. Those at the Fermi level are averaged over about 0.1 eV, so beside a steep edge they take in its tail.", "The rest of the states lies in shells that aren't named, such as most elements' outer s, or in no orbital, as between the atoms. Most metals' empty p shells aren't projected on, so their neighbours' counts and shares take in part of that weight.", "The d shell of Y is wide enough to take in part of the neighbours' states, so its weight in the filled states and at the Fermi level can be too high.", "These states are calculated without spin–orbit coupling, which would split Au 5d."], "structure": {"cell": {"a": 5.343, "c": 26.432}, "sites": [["Y", "3a", 0, 0, 0], ["Y", "3a", 0, 0, 0.1322], ["Y", "3a", 0, 0, 0.5239], ["Pd", "3a", 0, 0, 0.3221], ["Pd", "3a", 0, 0, 0.8219], ["Pd", "9b", 0.1664, 0.8336, 0.4063], ["Pd", "9b", 0.1684, 0.8316, 0.9044], ["Au", "3a", 0, 0, 0.6405]], "relaxed_in": "r²SCAN", "starting_structure": "a guess, made by putting other elements into a known structure and scaling its cell"}, "values": {"filled_shells": {"Y 4d": {"electrons_per_atom": 1.9, "centre_eV": -2.73, "lower_mark_eV": -4.9, "upper_mark_eV": -0.5}, "Pd 4d": {"electrons_per_atom": 9.3, "centre_eV": -2.94, "lower_mark_eV": -4.7, "upper_mark_eV": -1.2}, "Au 5d": {"electrons_per_atom": 9.7, "centre_eV": -4.17, "lower_mark_eV": -5.0, "upper_mark_eV": -2.3}}, "states_at_the_fermi_level_per_eV_per_atom": 0.49, "mean_states_per_eV_per_atom_in_ranges_from_the_fermi_level": {"−1.5 to 0 eV": 0.8, "−0.3 to 0 eV": 0.49, "0 to 0.3 eV": 0.34, "0 to 1.5 eV": 0.45}, "shares_at_the_fermi_level_percent": {"Pd 4d": 58, "Y 4d": 19, "Au 5d": 1, "the rest": 22}, "states_at_the_fermi_level_per_eV_per_atom_of_its_element": {"Y 4d": 0.38, "Pd 4d": 0.42, "Au 5d": 0.035}}, "ground_state": {"method": "r²SCAN", "program": "our DFT code", "energy_above_hull_meV_per_atom": 137, "magnetic_order": "none"}, "notes_on_the_results": {"notes": ["Within 1.5 eV of the Fermi level the density of states, per eV and atom and averaged over about 0.1 eV, is highest (1.62) at the lower end of that range. Within 1.5 eV of the Fermi level it is lowest (0.29) at +0.25 eV."]}, "run_times": {"this_property": ["Our DFT code, r²SCAN single point with density of states (12 atoms, 8×8×8 k-mesh, 15×15×15 k-mesh for the density of states): 2.3 min on 16 vCPUs (Intel Xeon)."]}}